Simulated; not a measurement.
{"step": "NH3* → NH2* + H*", "face": "W(110)", "method": "r²SCAN+rVV10 single points in two plane-wave PAW programs, our DFT code and VASP 6.6.1 (at 600 eV, mostly on its GW or hard potentials, with real-space projectors and from a rough start in RPBE), on a saddle and the minima on its two sides, as rev-vdW-DF2 made them from a learned potential's path. They share the slab of 64 atoms, the k-mesh and the smearing. Both values are without spin, so that they can be compared. rev-vdW-DF2 found no moment at the saddle, though r²SCAN may have a lower, magnetic state. The minima needn't be the lowest states of the reactants and products, and a star marks what is adsorbed. This tests the programs, and says nothing of the functional's own error.", "bonded": {"before": "N to 1 W", "top": "N to 2 W; H to 1 W", "after": "N to 2 W; H to 2 W"}, "top_above_the_minimum_before_it_eV": {"our DFT code": 0.853, "VASP": 0.846, "difference": "0.007 eV, 0.8% of their mean size"}, "top_above_the_minimum_after_it_eV": {"our DFT code": 1.833, "VASP": 1.835, "difference": "0.002 eV, 0.1% of their mean size"}, "run_times": ["r²SCAN+rVV10 single point on a slab in our DFT code, with a search for lower electronic states, 3 runs (68 atoms): 188 to 331 s each on 16 vCPUs (AMD EPYC, Intel Xeon)."]}